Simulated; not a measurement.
{"formula": "VRuSi", "space_group": "Ima2", "property": "altermagnetism and spin splitting", "method": {"name": "r²SCAN", "program": "dft", "known_error": "Its classing of a given order agreed with a second analysis for all 137 antiferromagnets in our tests, so it is as sure as the calculated order and structure."}, "notes": ["In the calculated order, spins are opposed in all of the V1–V2 pairs at 3.17 Å and in all of the V2–V2 pairs at 3.29 Å. An element's sites are numbered as they come in the structure. The real crystal's pattern can be another.", "The remaining notes are on the crystal's structure and ground state.", "r²SCAN can give a metal moments that are too large, or that the real one lacks, and can choose the wrong order.", "r²SCAN's large moments on V made several metals' volumes over 5% too large in our tests."], "values": {"is_altermagnet": false, "largest_spin_moment_within_a_sphere_μB": 1.59, "best_other_order_less_best_altermagnet_meV_per_magnetic_atom": -60}, "structure": {"cell": {"a": 6.824, "b": 11.066, "c": 6.405}, "sites": [["V", "4b", 0.25, 0.0066, 0], ["V", "4b", 0.25, 0.2167, 0.3749], ["V", "4b", 0.25, 0.6931, 0.8862], ["Ru", "4a", 0, 0, 0.3349], ["Ru", "8c", 0.0404, 0.6292, 0.2148], ["Si", "4b", 0.25, 0.0337, 0.6014], ["Si", "8c", 0.0084, 0.6665, 0.585]], "relaxed_in": "r²SCAN", "starting_structure": "a guess, made by putting other elements into another crystal's structure, and relaxing or resizing it with learned potentials"}, "ground_state": {"method": "r²SCAN", "program": "dft", "energy_above_hull_meV_per_atom": 52, "magnetic_order": "antiferromagnetic"}, "notes_on_the_results": {"notes": ["It isn't an altermagnet, since a translation takes one spin's atoms to the other's, which makes the two spins' bands the same at every k-point. Of the orders that were searched, the best altermagnet lies 60 meV per magnetic atom higher. That compares the best order of each sort on the structure and k-points of the search's rougher runs, and so leaves out what each gains by relaxing."]}}